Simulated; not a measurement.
{"formula": "Mg5P8", "space_group": "C2/m", "property": "Bader charges", "method": {"name": "r²SCAN, with Bader's analysis of the density", "program": "our DFT code", "known_error": "In our tests on over 100 crystals, our DFT code's and VASP's mean charges of an element differed by 0.01 e in the median, and by about 0.3 e at most, in perchlorates, where our DFT code's match a calculation with all the electrons."}, "notes": ["Sites are numbered by element in the order of the structure's list, and are given only where an element's atoms differ by 0.05 e or more.", "A Bader charge is not an oxidation state: in a salt it's usually smaller, and in an alloy it also counts how the atoms share the space.", "Our own script averages the atoms' charges, and gives any maximum of the density on a bond between two like atoms of a non-metal or metalloid to those atoms."], "structure": {"cell": {"a": 6.421, "b": 11.102, "c": 7.023, "beta": 107.72}, "sites": [["Mg", "2a", 0, 0, 0], ["Mg", "4g", 0, 0.331, 0], ["Mg", "4h", 0, 0.1666, 0.5], ["P", "4i", 0.2576, 0, 0.7447], ["P", "4i", 0.4461, 0, 0.3322], ["P", "8j", 0.2418, 0.3386, 0.7467]], "relaxed_in": "r²SCAN", "starting_structure": "a guess, made by putting other elements into another crystal's structure, and relaxing or resizing it with learned potentials"}, "values": {"mean_charges_e": {"Mg": 1.66, "P": -1.04}, "charges_of_unlike_sites_e": {"P1": -1.32, "P2": -0.12, "P3": -1.36}, "mean_basin_volumes_Å3": {"Mg": 6.2, "P": 25.9}}, "ground_state": {"method": "r²SCAN", "program": "our DFT code", "energy_above_hull_meV_per_atom": 77, "magnetic_order": "none"}, "notes_on_the_results": {"notes": ["The remaining notes are on the crystal's structure and ground state.", "At its size, the gap in r²SCAN is typically 20 to 40% too narrow, by our tests, and can be under half the real one."]}, "run_times": {"this_property": ["Our DFT code, r²SCAN single point with Bader charges (13 atoms, 180 k-points): 21 s on 4 vCPUs (AMD EPYC)."]}}